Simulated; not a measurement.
{"material": "amorphous Al₃₂Si₃₂Ta₂₂Y₁₄ oxide", "family": "silicate, aluminate and oxynitride glasses", "design": {"Al": 32, "Mg": 0, "Sr": 0, "La": 0, "Y": 14, "Sc": 0, "Ta": 22, "Ti": 0, "nitrogen": 0}, "nominal_atomic_percent": {"Al": 11.11, "Si": 11.11, "Ta": 7.64, "Y": 4.86, "O": 65.28}, "method": "One small cell of this glass, which a learned potential quenched from the melt. r²SCAN in the DFT code relaxed the atoms without spin, in a cell whose volume the potential had set, and HSE06 was run on the result. A gap lies between a cell's highest filled and lowest empty levels at Γ, so tail and defect states count. The formation energy is from the elements' crystals and O₂ and N₂ molecules, with no correction. The quench is many orders of magnitude faster than any real melt's, and the glass has no hydrogen or pores, so a deposited film may be denser or lighter. This composition may crystallise or unmix when it is really melted.", "check_against_measurements": "None of these values has been checked against measurements.", "atoms_in_the_cell": {"Al": 10, "O": 54, "Si": 9, "Ta": 6, "Y": 4}, "shows_crystalline_order": false, "formation_energy_ev_per_atom": -3.105, "r2scan_gap_ev": 4.458, "hse06_gap_ev": 5.632, "relaxation": {"converged": true, "steps": 7, "energy_change_ev": -0.181, "largest_force_left_ev_per_angstrom": 0.056}, "structure_from_the_learned_potential": {"cubic_cell_side_angstrom": 10.458, "positions_angstrom": {"Al": [[0.704, 8.753, 7.733], [1.474, 9.257, 5.195], [8.156, 1.458, 1.258], [0.131, 6.043, 8.636], [1.399, 6.263, 3.755], [6.43, 8.548, 1.045], [3.373, 8.546, 3.259], [6.34, 8.219, 4.304], [4.358, 5.973, 4.74], [3.135, 4.979, 1.742]], "O": [[3.772, 1.521, 0.964], [9.89, 2.032, 7.496], [1.132, 1.754, 5.008], [9.725, 9.354, 8.443], [4.936, 4.305, 5.129], [7.69, 5.561, 1.388], [4.731, 7.504, 3.644], [7.794, 8.338, 10.351], [2.872, 8.549, 1.556], [3.31, 6.226, 6.272], [0.965, 5.468, 5.356], [1.095, 7.565, 9.073], [2.128, 3.658, 1.163], [5.544, 9.989, 0.668], [4.356, 9.509, 6.744], [3.834, 8.01, 8.966], [10.037, 6.603, 3.626], [9.019, 0.665, 2.569], [1.823, 1.807, 9.628], [4.855, 4.46, 1.782], [5.35, 6.157, 8.597], [8.105, 7.831, 4.965], [1.343, 5.065, 7.905], [3.217, 6.093, 0.205], [8.557, 3.126, 1.044], [6.37, 1.881, 1.465], [9.766, 5.644, 10.092], [7.075, 8.49, 2.655], [1.965, 7.898, 4.094], [9.22, 6.391, 7.547], [9.77, 3.194, 3.553], [8.163, 2.263, 5.486], [0.257, 9.961, 4.096], [7.464, 3.009, 7.947], [0.076, 8.415, 1.185], [1.333, 6.08, 1.829], [3.028, 5.482, 3.499], [8.631, 4.876, 5.304], [5.702, 7.065, 5.744], [5.596, 7.119, 0.48], [5.571, 1.636, 9.46], [4.371, 1.596, 5.73], [6.367, 4.114, 9.949], [5.836, 9.894, 4.683], [2.736, 3.594, 6.362], [1.616, 9.99, 6.871], [6.654, 8.493, 8.036], [0.351, 7.985, 6.157], [4.924, 3.342, 7.656], [1.329, 1.384, 1.912], [8.182, 0.547, 10.253], [7.692, 0.484, 7.419], [7.209, 3.691, 3.41], [3.21, 9.961, 4.437]], "Si": [[6.065, 3.029, 8.759], [2.101, 5.139, 6.498], [4.462, 6.787, 9.856], [5.246, 1.086, 0.514], [4.357, 3.215, 6.133], [8.357, 1.941, 7.09], [4.507, 10.439, 5.392], [2.246, 2.099, 0.684], [8.416, 3.501, 4.476]], "Ta": [[0.256, 1.377, 3.453], [5.053, 7.832, 7.368], [9.405, 6.616, 5.589], [6.629, 4.003, 1.595], [8.021, 9.726, 8.91], [1.588, 7.581, 0.608]], "Y": [[7.552, 6.185, 9.656], [9.237, 8.736, 2.921], [1.47, 1.756, 7.384], [9.814, 4.814, 1.622]]}}, "structure_relaxed_by_dft": {"cubic_cell_side_angstrom": 10.458, "positions_angstrom": {"Al": [[0.699, 8.743, 7.733], [1.459, 9.254, 5.21], [8.163, 1.429, 1.283], [0.123, 6.033, 8.605], [1.401, 6.28, 3.767], [6.426, 8.526, 1.025], [3.367, 8.559, 3.272], [6.316, 8.232, 4.29], [4.34, 5.982, 4.753], [3.161, 4.976, 1.739]], "O": [[3.772, 1.522, 0.98], [9.899, 2.066, 7.482], [1.165, 1.762, 5.019], [9.759, 9.412, 8.485], [4.938, 4.319, 5.133], [7.714, 5.52, 1.363], [4.73, 7.507, 3.625], [7.796, 8.322, 10.333], [2.862, 8.554, 1.557], [3.273, 6.216, 6.249], [0.943, 5.431, 5.326], [1.077, 7.555, 9.061], [2.119, 3.663, 1.176], [5.54, 9.971, 0.651], [4.366, 9.529, 6.739], [3.838, 8.017, 8.982], [10.066, 6.701, 3.655], [9.005, 0.621, 2.584], [1.802, 1.798, 9.664], [4.875, 4.449, 1.814], [5.37, 6.179, 8.585], [8.08, 7.842, 4.969], [1.332, 5.052, 7.884], [3.23, 6.06, 0.193], [8.559, 3.094, 1.055], [6.374, 1.865, 1.451], [9.761, 5.609, 10.056], [7.073, 8.467, 2.642], [1.983, 7.904, 4.119], [9.209, 6.401, 7.531], [9.758, 3.174, 3.559], [8.157, 2.296, 5.505], [0.24, 9.965, 4.115], [7.484, 3.003, 7.988], [0.107, 8.426, 1.181], [1.324, 6.104, 1.816], [3.021, 5.491, 3.487], [8.59, 4.921, 5.24], [5.66, 7.089, 5.758], [5.599, 7.094, 0.469], [5.57, 1.602, 9.451], [4.402, 1.607, 5.722], [6.338, 4.074, 9.98], [5.84, 9.911, 4.66], [2.739, 3.572, 6.38], [1.6, 9.999, 6.883], [6.685, 8.525, 8.011], [0.331, 7.991, 6.153], [4.946, 3.337, 7.651], [1.317, 1.412, 1.948], [8.207, 0.54, 10.259], [7.713, 0.5, 7.439], [7.199, 3.677, 3.406], [3.216, 9.976, 4.438]], "Si": [[6.066, 3.001, 8.769], [2.085, 5.118, 6.473], [4.454, 6.77, 9.84], [5.245, 1.074, 0.511], [4.366, 3.22, 6.131], [8.362, 1.956, 7.102], [4.518, 10.456, 5.378], [2.252, 2.099, 0.714], [8.408, 3.507, 4.467]], "Ta": [[0.264, 1.377, 3.507], [5.077, 7.882, 7.39], [9.377, 6.63, 5.566], [6.637, 3.965, 1.591], [8.046, 9.756, 8.918], [1.591, 7.584, 0.612]], "Y": [[7.53, 6.16, 9.647], [9.228, 8.778, 2.905], [1.469, 1.76, 7.429], [9.846, 4.727, 1.537]]}}, "run_times": ["a learned potential's quench at 7 K/ps in LAMMPS, 4 melts to a run, 4 runs (397 to 400 atoms): 3,955 to 4,462 s each on 4 vCPUs (AMD EPYC).", "a learned potential's quench of 6 small cells in LAMMPS (78 atoms): 250 s on 4 vCPUs (AMD EPYC).", "r²SCAN relaxation, 6 runs (78 to 83 atoms): 28 to 87 s each on 16 vCPUs (AMD EPYC).", "r²SCAN single point, 6 runs (78 to 83 atoms): 6 to 11 s each on 16 vCPUs (AMD EPYC).", "HSE06 single point, 6 runs (78 to 83 atoms): 14 to 30 s each on 16 vCPUs (AMD EPYC, Intel Xeon)."]}